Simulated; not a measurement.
{"step": "cyclo[CCCHCHCH]* → cyclo[CCCCHCH]* + H*", "face": "RuAl(100)", "method": "r²SCAN+rVV10 single points in two plane-wave PAW programs, our DFT code and VASP 6.6.1 (at 600 eV, mostly on its GW or hard potentials, with real-space projectors and from a rough start in RPBE), on a saddle and the minima on its two sides, as rev-vdW-DF2 made them from a learned potential's path. They share the slab of 84 atoms, the k-mesh and the smearing. Both values are without spin, so that they can be compared. rev-vdW-DF2 found no moment at the saddle, though r²SCAN may have a lower, magnetic state. The minima needn't be the lowest states of the reactants and products, and a star marks what is adsorbed. This tests the programs, and says nothing of the functional's own error.", "bonded": {"before": "C to 2 Al; C to 4 Al and 1 Ru", "top": "C to 2 Al (×2); C to 4 Al and 1 Ru; H to 2 Al and 1 Ru", "after": "C to 2 Al (×2); C to 4 Al and 1 Ru; H to 1 Ru"}, "top_above_the_minimum_before_it_eV": {"our DFT code": 1.474, "VASP": 1.457, "difference": "0.017 eV, 1.2% of their mean size"}, "top_above_the_minimum_after_it_eV": {"our DFT code": 0.519, "VASP": 0.52, "difference": "0.001 eV, 0.2% of their mean size"}, "run_times": ["r²SCAN+rVV10 single point on a slab in our DFT code, with a search for lower electronic states, 3 runs (92 atoms): 162 to 210 s each on 16 vCPUs (AMD EPYC)."]}